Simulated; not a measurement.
{"title": "Ordered monolayers of R–SO₃H (R = butyl) on bare Cu₂O(111)", "method": "Plane-wave PAW DFT in VASP 6.6.1, at 0 K with no vibrations. rev-vdW-DF2 relaxed the structures, and r²SCAN+rVV10, optB88-vdW and BEEF-vdW are single points on those. The three vdW-DFs use VASP's recommended PAW datasets at 500 eV, and r²SCAN+rVV10 harder ones at 600 eV. The single points have real-space projectors, a dipole correction and on a metal a finer mesh of k-points than the relaxations. Smearing is Gaussian, of 0.15 eV on a metal and otherwise 0.03, and energies are extrapolated to none. At each density, rigid molecules with extended chains were packed from random starts, the learned potential PET-MAD-S with D3 relaxed and varied the best of those, and DFT relaxed the lowest few. The free molecule is the lowest of up to four conformers, with its chain extended. A second search on the potential began from the lowest arrangements of the heads and their protons that it had found with ethyl tails.", "known_errors": "This kind of calculation missed our marks against measured monolayers, each of which was compared at its measured density, or else at the one with the lowest energy per molecule. For 33 layers the change of work function was off by 0.5 to 0.6 eV (69 to 87%, by the functional), mostly too negative, which is about as poor as guessing one value. Only 8 of those were measured from a clean face, and there rev-vdW-DF2 was off by 0.4 eV (56%). The tilts of 22 were off by 23° (109%), mostly too large. The thicknesses of 13 were off by 18%, and the densities of 18 by 19%, both mostly too small. The energies are unchecked. A second, harder search of 55 random layers found a packing over 0.1 eV lower for 3 of them, by up to 0.3 eV (16%). It moved their changes of work function, which depend strongly on the packing, by about 0.14 eV (12%) on average, and by up to 1.6 eV. Finer k-points moved 16 layers' energies by at most 0.02 eV (0.3% on average). The layer is a perfect crystal with at most three molecules in its cell, on a flat face. So small a cell can space the heads unevenly, which overstates a layer's crowding. A real layer has disordered chains, domains and pinholes, and may rebuild the face, as thiolates do on Cu, Ag and Au by binding adatoms. The search started from the stated form of the head, with acidic protons free to move, so another form may be lower. No barrier to forming the layer, or to its falling apart, was calculated. The energies leave out the entropy that a gas loses on binding, and any solvent, so they don't by themselves say which density forms. ", "face": {"name": "bare Cu₂O(111)", "made": "The slab was cut from the bulk crystal, with 4 trilayers, of which the lowest 2 are held. Its back is bare and relaxed. It keeps the lattice constants of r²SCAN+rVV10, and was relaxed again in each layer's own cell.", "reference": "In some cells the clean face takes another form, which in rev-vdW-DF2 lowers its energy by 0.13 eV per nm², and changes its work function by -0.13 eV. The energies and changes of work function all count from that form, whose gain per area and vacuum level are from runs in one such cell.", "caveat": "This is the stoichiometric face, whose singly bonded Cu have sunk sideways, 1.6 Å from their sites, and move easily. A face without them may be more stable, and wasn't tried."}, "molecule": {"formula": "C₄H₁₀O₃S", "smiles": "OS(=O)(=O)CCCC", "R": "butyl"}, "equation": "R–SO₃H → RSO₃* + H*", "notation": "* marks what is on the face, and a negative energy is downhill from the clean face and the gas. The H* is on one of the face's anions. A tilt is from the face's normal, and the thickness runs from the clean face's highest atom to each molecule's highest, both other than H, and is averaged over the cell's molecules. The change of work function is that of the vacuum level over the face, against that under the slab. It leaves out band bending.", "layers": [{"molecules_per_nm²": 4.84, "area_per_molecule_Å²": 20.7, "molecules_in_the_cell": 3, "k_points": "2×3", "energy_of_the_equation_per_molecule_eV": {"rev-vdW-DF2": -1.83, "r²SCAN+rVV10": -2.04, "optB88-vdW": -2.11, "BEEF-vdW": -1.52}, "energy_per_area_in_rev-vdW-DF2_eV_per_nm²": -8.8, "change_of_work_function_eV": {"rev-vdW-DF2": -1.43, "r²SCAN+rVV10": -1.46, "optB88-vdW": -1.44, "BEEF-vdW": -1.29}, "tilt_of_each_tail_degrees": [3, 14, 29], "thickness_Å": 7.5, "gauche_bonds_within_the_cell's_tails": 0, "each_molecule's_bonds_to_the_face_Å": ["none", "O–Cu 1.89", "O–Cu 1.90"], "packings_relaxed_with_the_potential": 476, "DFT's_other_packings_above_it_eV_per_molecule": [0.01, 0.21], "notes_on_the_results": {"doubts": ["Not every molecule has a bond to the face, going by distances.", "Protons moved as it relaxed. In each cell the molecules have given 2 to the face, where by the equation they give 3. The values are of the relaxed structure.", "One of the face's Cu has moved by 0.9 Å under the layer, and the values include that change of the face."]}}, {"molecules_per_nm²": 3.23, "area_per_molecule_Å²": 31.0, "molecules_in_the_cell": 1, "k_points": "3×3", "energy_of_the_equation_per_molecule_eV": {"rev-vdW-DF2": -2.29, "r²SCAN+rVV10": -2.51, "optB88-vdW": -2.56, "BEEF-vdW": -2.08}, "energy_per_area_in_rev-vdW-DF2_eV_per_nm²": -7.4, "change_of_work_function_eV": {"rev-vdW-DF2": -0.74, "r²SCAN+rVV10": -0.73, "optB88-vdW": -0.73, "BEEF-vdW": -0.59}, "tilt_of_each_tail_degrees": [62], "thickness_Å": 5.3, "gauche_bonds_within_the_cell's_tails": 0, "each_molecule's_bonds_to_the_face_Å": ["O–Cu 1.86"], "packings_relaxed_with_the_potential": 236, "DFT's_other_packings_above_it_eV_per_molecule": [0.01, 0.13], "notes_on_the_results": {"doubts": ["One of the face's Cu has moved by 1.5 Å under the layer, and the values include that change of the face."]}}], "between_the_densities": {"molecules_per_nm²_with_the_lowest_energy_per_molecule": {"rev-vdW-DF2": 3.23, "r²SCAN+rVV10": 3.23, "optB88-vdW": 3.23, "BEEF-vdW": 3.23}, "one_density_is_within_0.05_eV_of_the_lowest_in_every_method": true, "energy_of_each_added_molecule_eV": {"from 3.23 to 4.84 per nm²": {"rev-vdW-DF2": -0.9, "r²SCAN+rVV10": -1.1, "optB88-vdW": -1.2, "BEEF-vdW": -0.4}}, "note": "An added molecule's energy is a small difference between two layers, which magnifies their errors several times."}, "structure_of_one_layer": {"molecules_per_nm²": 3.23, "cell_Å": [[2.991, -5.181, 0.0], [2.991, 5.181, 0.0], [0.0, 0.0, 36.0]], "atoms_Å": ["O 3.50 1.74 1.00 held", "Cu 0.98 -0.50 2.22 held", "Cu 2.12 2.66 1.72 held", "Cu 1.95 -2.58 1.63 held", "Cu 3.38 0.08 1.69 held", "O 3.50 -1.71 2.11 held", "O 2.84 -4.79 3.47 held", "Cu 3.04 -1.50 3.91 held", "Cu 4.33 1.22 4.16 held", "Cu 1.33 1.23 4.21 held", "Cu 2.77 3.87 4.25 held", "O 2.84 2.11 4.84 held", "O 2.77 -1.36 5.79", "Cu 2.80 2.10 6.67", "Cu 1.30 -0.49 6.54", "Cu 4.26 -0.50 6.54", "Cu 2.78 -3.06 6.56", "O 5.76 0.37 7.23", "O 2.80 2.11 8.52", "Cu 2.87 5.54 9.08", "Cu 4.33 -2.18 9.20", "Cu 4.37 2.99 8.96", "Cu 2.83 0.34 9.02", "O 2.79 -1.34 9.84", "O 0.04 0.55 10.92", "S 0.18 -0.54 11.98", "O 1.59 -0.97 12.12", "O -0.77 -1.63 11.78", "C -0.19 0.37 13.47", "C -1.64 0.81 13.59", "C -1.81 1.73 14.81", "C -3.27 2.09 15.09", "H 0.50 1.23 13.44", "H 0.11 -0.30 14.30", "H -1.96 1.34 12.68", "H -2.30 -0.08 13.68", "H -1.22 2.65 14.63", "H -1.37 1.25 15.70", "H -3.74 2.53 14.20", "H -3.36 2.80 15.92", "H -3.84 1.19 15.36", "H 2.53 -1.26 10.82"]}, "run_times": ["rev-vdW-DF2 relaxation of a molecule in VASP, with the learned potential PET-MAD-S choosing the steps, 3 runs (18 atoms): 219 to 421 s each on 32 vCPUs (AMD EPYC, Intel Xeon).", "single points of a molecule in VASP, in rev-vdW-DF2, optB88-vdW, BEEF-vdW (18 atoms): 311 s on 32 vCPUs (AMD EPYC).", "single points of a molecule in VASP, in r²SCAN+rVV10 (18 atoms): 372 s on 32 vCPUs (AMD EPYC).", "search over packings with the learned potential PET-MAD-S and D3, 6 runs (84 to 102 atoms): 657 to 1,651 s each on 32 vCPUs (AMD EPYC, Intel Xeon).", "rev-vdW-DF2 relaxation in VASP, with the learned potential PET-MAD-S choosing the steps, 3 runs (102 atoms): 687 to 950 s each on 32 vCPUs (AMD EPYC).", "rev-vdW-DF2 relaxation in VASP, with the learned potential PET-MAD-S choosing the steps, 7 runs (24 to 48 atoms): 476 to 4,913 s each on 16 vCPUs (AMD EPYC, Intel Xeon).", "single points in VASP, in rev-vdW-DF2, optB88-vdW, BEEF-vdW (102 atoms): 1,571 s on 32 vCPUs (Intel Xeon).", "single points in VASP, in r²SCAN+rVV10, 4 runs (24 to 102 atoms): 270 to 1,114 s each on 32 vCPUs (AMD EPYC).", "single points in VASP, in rev-vdW-DF2, with spin (102 atoms): 645 s on 32 vCPUs (AMD EPYC).", "single points in VASP, in rev-vdW-DF2, optB88-vdW, BEEF-vdW, 3 runs (24 to 48 atoms): 663 to 1,479 s each on 16 vCPUs (AMD EPYC, Intel Xeon).", "search over packings with the learned potential PET-MAD-S and D3, 6 runs (36 to 42 atoms): 178 to 368 s each on 16 vCPUs (AMD EPYC, Intel Xeon).", "single points in VASP, in rev-vdW-DF2, with spin (42 atoms): 396 s on 16 vCPUs (AMD EPYC)."]}